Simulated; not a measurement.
{"material": "P2₁3 RhSi(110) on P-4m2 AlInP₂(112) [zincblende (110)]", "family": "metals on semiconductors and insulators", "design": {"substrate": "AlInP2", "film": "RhSi", "fit": 1}, "method": "One abrupt interface between two stoichiometric slabs in vacuum, at 0 K, with the film strained to the substrate. Indices are on the axes of each space group's standard setting. Each crystal was relaxed beforehand in r²SCAN+rVV10 in VASP. The learned potential PET-MAD ranked its faces and endings, and with D3 chose the arrangement, and but for magnetic metals and some other magnets set the film's thinning and inner displacements and each slab's far face, which DFT holds as they are. r²SCAN+rVV10 in our DFT code (PAW, 480 eV, dipole correction) relaxed up to 6 Å on each side of the interface, and the same atoms of each slab alone, for up to three pairs of endings. The values are those of the pair with the highest work of separation less the cost of its two cuts, which is the potential's less what the bare slabs gain in DFT. Band edges are those of the unstrained bulk crystals in HSE06, plus any spin–orbit shift from r²SCAN in VASP, lined up by the atoms' potentials in each slab's middle, and followed to the interface along any field there.", "check_against_measurements": {"summary": "The barriers were compared with published measurements on 249 pairs, whatever face was measured and with a pair's two barriers related by its measured gap, and were 0.45 eV off for electrons and 0.53 for holes (root mean square), with the largest misses on wide gaps. Their differences between two substrates under one metal beat predicting none, though for electrons only narrowly without the gaps of over 5 eV, but those between two metals on one substrate didn't: they were 0.44 eV off against 0.38, though 70% of those measured at 0.2 eV or more had the right sign. The works were compared with those of 62 pairs, mostly from liquid drops on ceramics or glass and then raised by 28% (the median by which the solid metals' calculated surface energies exceed their liquids' measured surface tensions), and were 0.76 J/m² too high on average, most of all on nitrides, SiC and diamond, and their differences were worse than predicting none (1.04 against 0.54 J/m²). The dipole is unchecked. Where two metals' barriers were calculated to differ by 0.65 eV or more, the measured difference was typically a third of that, so a ranking of metals is the calculation's, and may not hold in real contacts. The 25 electron barriers that were calculated at 0.6 eV or less, with 1.5 eV or more for holes, were 0.5 eV too low on average. About a fifth of the library was added after this comparison: most of its magnets, ordered alloys and semimetals, every crystal of over 24 atoms, and those with Pr, Nd or a noble gas. Eleven electron barriers with those metals, seven of them Cr's, were then 0.77 eV off, or 0.43 without Cr on BN, which was 2.2 eV too low. Three more were stopped unfinished.", "properties": {"electron barrier": {"bar": "missed, with an error in a change of substrate of 0.63 eV, against a bar of 0.40 and 1.31 for predicting no change", "least_change_taken_as_resolved": "0.65 eV"}, "hole barrier": {"bar": "missed, with an error in a change of substrate of 0.80 eV, against a bar of 0.40 and 1.71 for predicting no change", "least_change_taken_as_resolved": "0.8 eV"}}, "failed": {"a barrier's change between two metals on one substrate": "an error of 0.44 eV, against a bar of 0.40 and 0.38 for predicting no change", "work of separation": "an error in a change of 1.04 J/m², against a bar of 0.45 and 0.54 for predicting no change"}}, "known_limit": "Against measurements of liquid metals on crystals with a gap, this method's works of separation did worse than predicting no change. They are those of ideal, clean faces, and can be many times the measured ones, above all on diamond, SiC and nitrides.", "warnings": ["AlInP₂ is a small ordered cell, which stands for a crystal whose mixed atoms are usually disordered. Its gap and band edges may differ from a random one's by a few tenths of an eV.", "Nothing tests how far the two crystals would react in time, or whether this interface could be grown. Other faces, endings or oxygen contents can give very different values."], "substrate": {"formula": "AlInP2", "space_group": "P-4m2", "lattice_lengths_A": [4.0, 4.0, 5.688], "face": "(112)", "cells_in_the_ending": 1, "outer_planes_before_relaxing": "AlInP₂, AlInP₂ at 2.1 Å", "on_the_relaxed_bare_face": "each element's outermost atom lies at a depth of 0.0 Å for P, 0.7 Å for In and 0.7 Å for Al", "hse06_gap_eV": 2.19, "r2scan_rvv10_gap_without_spin_orbit_coupling_eV": 1.84, "spin_orbit_coupling_included": true, "bare_ionisation_energy_eV": 5.84, "bare_electron_affinity_eV": 3.65}, "film": {"formula": "RhSi", "space_group": "P2_13", "lattice_lengths_A": [4.678, 4.678, 4.678], "face": "(110)", "cells_in_the_ending": 1, "outer_planes_before_relaxing": "Si, RhSi at 0.6 Å, Rh at 1.2 Å, Rh at 1.6 Å", "on_the_relaxed_bare_face": "each element's outermost atom lies at a depth of 0.0 Å for Si and 0.6 Å for Rh", "note": "The lattice lengths are the unstrained crystal's, and the bare levels the strained film's.", "bare_work_function_eV": 5.1}, "fit": "3 cells of RhSi(110) on 2 of AlInP₂(112), with [1-11] along [11-1], in 90.7 Å² and 168 atoms; the film is strained by −1.0% and −1.3% in the plane and +1.2% along its normal", "values": {"electron_barrier_eV": 1.01, "hole_barrier_eV": 1.18, "work_of_separation_J_per_m2": 1.45, "shortest_distance_across_A": 2.21, "interface_dipole_eV": 0.45}, "standard_errors": {}, "definitions": {"electron_barrier_eV": "The substrate's conduction edge less the Fermi level.", "hole_barrier_eV": "The Fermi level less the substrate's valence edge.", "work_of_separation_J_per_m2": "The energy to part the interface into two relaxed slabs, with the film still strained.", "shortest_distance_across_A": "The shortest distance between an atom of the substrate and one of the film.", "interface_dipole_eV": "How far joining raises the film's levels against the substrate's, from where a common vacuum level puts them."}, "search": ["the learned potential PET-MAD, with D3's dispersion, relaxed 32 placings, and has a work of separation of 1.55 J/m² for this one", "AlInP₂ ends, before relaxing and in one cell of its face, in AlInP₂, AlInP₂ at 2.1 Å", "RhSi ends, before relaxing and in one cell of its face, in Si, RhSi at 0.6 Å, Rh at 1.2 Å, Rh at 1.6 Å", "AlInP₂'s indices are on its ordered cell's axes, and its (112) is the (110) face of its parent zincblende", "RhSi is chiral, and the search may have laid it in either hand"], "other_endings": [], "bonding": "shortest distance across 2.21 Å (Si–P, the film's atom first); contacts within 1.17 times their covalent radii and 0.7 Å of both atoms' shortest: Si–P 3.3 per nm² at 2.21–2.29 Å, Si–Al 1.1 per nm² at 2.41 Å, Rh–P 3.3 per nm² at 2.46–2.57 Å, Rh–Al 2.2 per nm² at 2.60–2.82 Å, Rh–In 2.2 per nm² at 2.64–2.96 Å, Si–In 2.2 per nm² at 2.67–2.70 Å", "structure": {"cell_A": [[0.0, 8.022, 0.0], [-11.313, 0.0, 0.0], [0.0, 0.0, 44.8]], "symbols": "P In Al P P In Al P P In Al P P In Al P P In Al P P In Al P P In Al P P In Al P P In Al P P In Al P P In Al P P In Al P P In Al P P In Al P P In Al P P In Al P P In Al P P In Al P Si Rh Si Rh Rh Rh Si Si Si Rh Si Rh Rh Rh Si Si Si Rh Si Rh Rh Rh Si Si Si Rh Si Rh Rh Rh Si Si Si Rh Si Rh Rh Rh Si Si Si Rh Si Rh Rh Rh Si Si Si Rh Si Rh Rh Rh Si Si Si Rh Si Rh Rh Rh Si Si Si Rh Si Rh Rh Rh Si Si Si Rh Si Rh Rh Rh Si Si Si Rh Si Rh Rh Rh Si Si Si Rh Si Rh Rh Rh Si Si", "substrate_atoms": 72, "positions_from_the_learned_potential_A": [[-1.48, 5.84, 7.1], [-6.05, 7.99, 7.78], [-0.42, 3.91, 7.83], [-1.68, 2.04, 7.26], [-4.26, 3.85, 9.3], [-2.83, 5.94, 9.28], [-2.84, 1.95, 9.33], [-4.23, 0.02, 9.5], [-1.43, 1.86, 11.28], [-5.68, 3.96, 11.42], [-5.67, 7.96, 11.41], [-1.46, 6.05, 11.45], [-4.24, 7.88, 13.3], [-2.83, 1.95, 13.39], [-2.83, 5.96, 13.39], [-4.24, 4.05, 13.48], [-1.41, 5.88, 15.31], [-5.66, 7.98, 15.4], [-5.66, 3.97, 15.4], [-1.41, 2.05, 15.49], [-4.24, 3.89, 17.31], [-2.83, 5.98, 17.4], [-2.83, 1.97, 17.4], [-4.24, 0.06, 17.49], [-1.48, 1.89, 19.4], [-5.59, 3.94, 19.47], [-5.69, 8.01, 19.36], [-1.37, 6.05, 19.46], [-4.19, 7.95, 21.17], [-2.79, 2.0, 21.64], [-2.89, 5.99, 21.25], [-4.24, 4.09, 21.63], [-1.56, 5.98, 23.21], [-5.19, 7.58, 23.4], [-5.63, 4.12, 23.67], [-1.3, 2.02, 23.72], [-7.13, 5.84, 7.1], [-0.39, 7.99, 7.78], [-6.08, 3.91, 7.83], [-7.33, 2.04, 7.26], [-9.92, 3.85, 9.3], [-8.49, 5.94, 9.28], [-8.5, 1.95, 9.33], [-9.89, 0.02, 9.5], [-7.09, 1.86, 11.28], [-0.03, 3.96, 11.42], [-0.02, 7.96, 11.41], [-7.11, 6.05, 11.45], [-9.9, 7.88, 13.3], [-8.48, 1.95, 13.39], [-8.48, 5.96, 13.39], [-9.9, 4.05, 13.48], [-7.07, 5.88, 15.31], [-0.0, 7.98, 15.4], [-0.0, 3.97, 15.4], [-7.07, 2.05, 15.49], [-9.9, 3.89, 17.31], [-8.48, 5.98, 17.4], [-8.48, 1.97, 17.4], [-9.9, 0.06, 17.49], [-7.09, 1.9, 19.34], [-0.0, 3.93, 19.38], [-0.04, 8.02, 19.37], [-7.02, 6.05, 19.47], [-9.86, 7.88, 21.22], [-8.52, 1.97, 21.44], [-8.48, 5.97, 21.32], [-9.93, 4.09, 21.48], [-7.11, 5.96, 23.21], [-11.17, 7.92, 23.32], [-0.16, 4.05, 23.29], [-7.1, 2.3, 23.51], [-5.39, 6.55, 37.7], [-0.1, 2.05, 37.17], [-2.33, 1.19, 37.11], [-4.48, 2.07, 36.48], [-3.63, 7.4, 36.28], [-2.08, 3.15, 35.46], [-5.87, 0.29, 35.73], [-0.57, 1.24, 34.94], [-3.43, 1.21, 34.52], [-1.95, 7.41, 33.89], [-4.25, 6.59, 33.89], [-6.48, 7.42, 33.22], [-1.77, 2.06, 32.85], [-4.03, 0.44, 32.24], [-4.02, 2.93, 32.23], [-2.5, 6.6, 31.63], [-5.33, 6.59, 31.18], [-0.05, 2.08, 30.57], [-2.38, 1.24, 30.58], [-4.57, 2.07, 29.95], [-3.65, 7.41, 29.57], [-2.12, 3.11, 28.87], [-5.9, 0.25, 28.95], [-0.6, 1.29, 28.3], [-3.39, 1.25, 27.87], [-1.93, 7.42, 27.29], [-4.31, 6.56, 27.19], [-6.49, 7.41, 26.64], [-1.75, 2.06, 26.12], [-4.05, 0.46, 25.62], [-4.0, 2.93, 25.63], [-2.71, 6.56, 25.1], [-9.17, 1.2, 37.7], [-3.87, 4.73, 37.17], [-6.1, 3.86, 37.11], [-8.25, 4.74, 36.48], [-7.4, 2.05, 36.28], [-5.85, 5.83, 35.46], [-9.64, 2.97, 35.73], [-4.34, 3.92, 34.94], [-7.2, 3.89, 34.52], [-5.72, 2.06, 33.89], [-8.02, 1.24, 33.89], [-10.25, 2.07, 33.22], [-5.55, 4.73, 32.85], [-7.8, 3.11, 32.24], [-7.79, 5.6, 32.23], [-6.27, 1.25, 31.63], [-9.1, 1.24, 31.18], [-3.82, 4.75, 30.57], [-6.15, 3.91, 30.58], [-8.36, 4.75, 29.94], [-7.42, 2.07, 29.58], [-5.9, 5.78, 28.91], [-9.69, 2.93, 28.95], [-4.36, 3.94, 28.29], [-7.18, 3.93, 27.89], [-5.69, 2.06, 27.35], [-8.07, 1.23, 27.18], [-10.23, 2.08, 26.65], [-5.49, 4.69, 26.22], [-7.8, 3.26, 25.66], [-7.68, 5.7, 25.4], [-6.3, 1.23, 25.24], [-1.62, 3.87, 37.7], [-7.64, 7.4, 37.17], [-9.87, 6.53, 37.11], [-0.71, 7.42, 36.48], [-11.17, 4.73, 36.28], [-9.62, 0.48, 35.46], [-2.1, 5.64, 35.73], [-8.12, 6.59, 34.94], [-10.97, 6.56, 34.52], [-9.49, 4.74, 33.89], [-0.48, 3.91, 33.89], [-2.71, 4.74, 33.22], [-9.32, 7.4, 32.85], [-0.26, 5.78, 32.24], [-0.25, 0.25, 32.23], [-10.04, 3.92, 31.63], [-1.56, 3.92, 31.18], [-7.59, 7.42, 30.57], [-9.92, 6.58, 30.58], [-0.82, 7.43, 29.93], [-11.21, 4.75, 29.6], [-9.68, 0.45, 28.95], [-2.13, 5.59, 28.91], [-8.14, 6.61, 28.31], [-10.98, 6.56, 27.87], [-9.54, 4.72, 27.33], [-0.54, 3.92, 27.06], [-2.72, 4.77, 26.6], [-9.25, 7.33, 26.32], [-0.27, 5.9, 25.49], [-0.14, 0.26, 25.92], [-9.95, 3.95, 25.16]], "relaxed_positions_A": [[-1.48, 5.84, 7.1], [-6.05, 7.99, 7.78], [-0.42, 3.91, 7.83], [-1.68, 2.04, 7.26], [-4.26, 3.85, 9.3], [-2.83, 5.94, 9.28], [-2.84, 1.95, 9.33], [-4.23, 0.02, 9.5], [-1.43, 1.86, 11.28], [-5.68, 3.96, 11.42], [-5.67, 7.96, 11.41], [-1.46, 6.05, 11.45], [-4.24, 7.88, 13.3], [-2.83, 1.95, 13.39], [-2.83, 5.96, 13.39], [-4.24, 4.05, 13.48], [-1.41, 5.88, 15.31], [-5.66, 7.98, 15.4], [-5.66, 3.97, 15.4], [-1.41, 2.05, 15.49], [-4.24, 3.89, 17.31], [-2.83, 5.98, 17.4], [-2.83, 1.97, 17.4], [-4.24, 0.06, 17.49], [-1.48, 1.9, 19.4], [-5.6, 3.94, 19.47], [-5.7, 8.02, 19.37], [-1.38, 6.07, 19.46], [-4.2, 7.97, 21.2], [-2.78, 2.02, 21.64], [-2.89, 6.01, 21.26], [-4.24, 4.1, 21.62], [-1.59, 5.97, 23.24], [-5.22, 7.64, 23.44], [-5.65, 4.16, 23.65], [-1.29, 2.05, 23.72], [-7.13, 5.84, 7.1], [-0.39, 7.99, 7.78], [-6.08, 3.91, 7.83], [-7.33, 2.04, 7.26], [-9.92, 3.85, 9.3], [-8.49, 5.94, 9.28], [-8.5, 1.95, 9.33], [-9.89, 0.02, 9.5], [-7.09, 1.86, 11.28], [-0.03, 3.96, 11.42], [-0.02, 7.96, 11.41], [-7.11, 6.05, 11.45], [-9.9, 7.88, 13.3], [-8.48, 1.95, 13.39], [-8.48, 5.96, 13.39], [-9.9, 4.05, 13.48], [-7.07, 5.88, 15.31], [0.0, 7.98, 15.4], [0.0, 3.97, 15.4], [-7.07, 2.05, 15.49], [-9.9, 3.89, 17.31], [-8.48, 5.98, 17.4], [-8.48, 1.97, 17.4], [-9.9, 0.06, 17.49], [-7.1, 1.9, 19.34], [-0.02, 3.94, 19.37], [-0.04, 8.03, 19.38], [-7.03, 6.05, 19.46], [-9.88, 7.89, 21.24], [-8.53, 1.98, 21.45], [-8.5, 5.98, 21.31], [-9.93, 4.1, 21.46], [-7.13, 5.99, 23.21], [-11.22, 7.93, 23.32], [-0.12, 4.06, 23.31], [-7.08, 2.3, 23.51], [-5.37, 6.54, 37.76], [-0.08, 2.04, 37.23], [-2.3, 1.17, 37.17], [-4.45, 2.06, 36.54], [-3.6, 7.39, 36.34], [-2.06, 3.14, 35.51], [-5.85, 0.28, 35.79], [-0.55, 1.23, 35.0], [-3.41, 1.2, 34.58], [-1.93, 7.4, 33.95], [-4.22, 6.58, 33.95], [-6.46, 7.4, 33.28], [-1.75, 2.05, 32.91], [-4.0, 0.43, 32.3], [-4.0, 2.92, 32.29], [-2.48, 6.58, 31.69], [-5.3, 6.58, 31.24], [-0.02, 2.06, 30.63], [-2.36, 1.22, 30.64], [-4.55, 2.06, 30.0], [-3.62, 7.39, 29.61], [-2.1, 3.11, 28.9], [-5.86, 0.24, 29.01], [-0.59, 1.28, 28.34], [-3.38, 1.24, 27.92], [-1.94, 7.41, 27.31], [-4.3, 6.55, 27.23], [-6.49, 7.4, 26.68], [-1.69, 2.04, 26.15], [-4.07, 0.47, 25.66], [-3.93, 2.92, 25.69], [-2.71, 6.59, 25.12], [-9.14, 1.19, 37.76], [-3.85, 4.71, 37.23], [-6.07, 3.85, 37.17], [-8.22, 4.73, 36.54], [-7.38, 2.04, 36.34], [-5.83, 5.82, 35.51], [-9.62, 2.95, 35.79], [-4.32, 3.91, 35.0], [-7.18, 3.88, 34.58], [-5.7, 2.05, 33.95], [-7.99, 1.23, 33.95], [-10.23, 2.06, 33.28], [-5.52, 4.72, 32.91], [-7.77, 3.1, 32.3], [-7.77, 5.59, 32.29], [-6.25, 1.24, 31.69], [-9.07, 1.23, 31.24], [-3.79, 4.74, 30.63], [-6.13, 3.9, 30.64], [-8.33, 4.74, 30.0], [-7.4, 2.06, 29.62], [-5.87, 5.77, 28.94], [-9.65, 2.92, 28.99], [-4.34, 3.93, 28.32], [-7.15, 3.93, 27.92], [-5.66, 2.05, 27.39], [-8.05, 1.22, 27.28], [-10.19, 2.07, 26.71], [-5.45, 4.67, 26.19], [-7.77, 3.24, 25.72], [-7.66, 5.71, 25.42], [-6.34, 1.23, 25.29], [-1.6, 3.86, 37.76], [-7.62, 7.39, 37.23], [-9.84, 6.52, 37.17], [-0.68, 7.4, 36.54], [-11.15, 4.71, 36.34], [-9.6, 0.47, 35.51], [-2.07, 5.63, 35.79], [-8.09, 6.58, 35.0], [-10.95, 6.55, 34.58], [-9.47, 4.73, 33.95], [-0.45, 3.9, 33.95], [-2.69, 4.73, 33.28], [-9.29, 7.39, 32.91], [-0.23, 5.77, 32.3], [-0.23, 0.24, 32.29], [-10.02, 3.91, 31.69], [-1.53, 3.91, 31.24], [-7.56, 7.41, 30.63], [-9.9, 6.57, 30.64], [-0.81, 7.42, 29.97], [-11.18, 4.74, 29.62], [-9.67, 0.43, 28.99], [-2.1, 5.59, 28.95], [-8.12, 6.59, 28.36], [-10.98, 6.54, 27.89], [-9.5, 4.71, 27.36], [-0.51, 3.94, 27.09], [-2.7, 4.77, 26.61], [-9.24, 7.32, 26.38], [-0.26, 5.9, 25.44], [-0.1, 0.23, 25.96], [-9.92, 3.91, 25.18]], "largest_force_eV_per_A": 0.043}, "run_times": ["structure search with the learned potential PET-MAD and D3 (168 atoms): 333 s on 16 vCPUs (AMD EPYC).", "r²SCAN+rVV10 potentials and edges of a bulk crystal in our DFT code (4 atoms): 5 s on 16 vCPUs (AMD EPYC).", "HSE06 band edges of a bulk crystal in our DFT code (4 atoms): 7 s on 16 vCPUs (AMD EPYC).", "r²SCAN+rVV10 relaxation of a slab in our DFT code, 3 runs (72 to 168 atoms): 40 to 368 s each on 16 vCPUs (AMD EPYC, Intel Xeon).", "r²SCAN+rVV10 single point of a slab in our DFT code (168 atoms): 218 s on 60 vCPUs (Intel Xeon).", "r²SCAN+rVV10 single point of a slab in our DFT code, 2 runs (72 to 96 atoms): 45 to 138 s each on 16 vCPUs (AMD EPYC, Intel Xeon)."]}